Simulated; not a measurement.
{"material": "P-1 CaGe₂O₅(100) on P-3m1 ZrS₂(0001)", "family": "junctions of semiconductors and insulators", "design": {"substrate": "ZrS2", "film": "CaGe2O5", "fit": 1}, "method": "One abrupt interface between two stoichiometric slabs in vacuum, at 0 K, with the film strained to the substrate. Indices are on the axes of each space group's standard setting. Each crystal was relaxed beforehand in r²SCAN+rVV10 in VASP. The learned potential PET-MAD ranked its faces and endings, and with D3 chose the arrangement, and but for magnetic metals and some other magnets set the film's thinning and inner displacements and each slab's far face, which DFT holds as they are. r²SCAN+rVV10 in our DFT code (PAW, 480 eV, dipole correction) relaxed up to 6 Å on each side of the interface, and the same atoms of each slab alone, for up to three pairs of endings. The values are those of the pair with the highest work of separation less the cost of its two cuts, which is the potential's less what the bare slabs gain in DFT. Band edges are those of the unstrained bulk crystals in HSE06, plus any spin–orbit shift from r²SCAN in VASP, lined up by the atoms' potentials in each slab's middle, and followed to the interface along any field there.", "check_against_measurements": {"summary": "The valence offsets were compared with published measurements on 103 pairs, whatever face was measured, and the conduction offsets on 40, many of them derived from measured gaps. They were 0.91 and 0.93 eV off (root mean square). Half of the valence offsets were within 0.38 eV, but 19 missed by over 1 eV, and the worst by 3.9 eV. Sorted afterwards, those with a face that is said to be made neutral by a partly filled plane, or with a warning of a field, did no better than predicting no change, and those with a gap of over 6 eV were about 1.2 eV off. The work and the dipole are unchecked. About a fifth of the library was added after this comparison: most of its magnets, ordered alloys and semimetals, every crystal of over 24 atoms, and those with Pr, Nd or a noble gas.", "properties": {"valence offset": {"bar": "missed, with a mean error in a change of 0.92 eV, against a bar of 0.35 and 1.76 for predicting no change", "least_change_taken_as_resolved": "0.95 eV"}, "conduction offset": {"bar": "missed, with a mean error in a change of 0.70 eV, against a bar of 0.35 and 1.42 for predicting no change", "least_change_taken_as_resolved": "0.95 eV"}}}, "warnings": ["Nothing tests how far the two crystals would react in time, or whether this interface could be grown. Other faces, endings or oxygen contents can give very different values."], "substrate": {"formula": "ZrS2", "space_group": "P-3m1", "lattice_lengths_A": [3.678, 3.678, 5.856], "face": "(0001)", "cells_in_the_ending": 1, "outer_planes_before_relaxing": "S, Zr at 1.4 Å, S at 2.9 Å", "on_the_relaxed_bare_face": "each element's outermost atom lies at a depth of 0.0 Å for S and 1.4 Å for Zr", "hse06_gap_eV": 1.67, "r2scan_rvv10_gap_without_spin_orbit_coupling_eV": 1.17, "spin_orbit_coupling_included": true, "bare_ionisation_energy_eV": 6.84, "bare_electron_affinity_eV": 5.17}, "film": {"formula": "CaGe2O5", "space_group": "P-1", "lattice_lengths_A": [5.413, 5.526, 6.858], "face": "(100)", "cells_in_the_ending": 1, "outer_planes_before_relaxing": "O, CaGeO at 1.5 Å, O at 1.8 Å, O₂ at 2.7 Å", "on_the_relaxed_bare_face": "each element's outermost atom lies at a depth of 0.0 Å for O, 1.0 Å for Ca and 1.1 Å for Ge", "note": "The lattice lengths are the unstrained crystal's, and the bare levels the strained film's.", "hse06_gap_eV": 4.67, "r2scan_rvv10_gap_without_spin_orbit_coupling_eV": 3.48, "spin_orbit_coupling_included": true, "bare_ionisation_energy_eV": 8.74, "bare_electron_affinity_eV": 4.07}, "fit": "2 cells of CaGe₂O₅(100) on 6 of ZrS₂(0001), with [011] along [11-20], in 70.3 Å² and 200 atoms; the film is strained by −0.1% and −4.0% in the plane and +1.2% along its normal", "values": {"valence_offset_eV": -2.38, "conduction_offset_eV": 0.62, "work_of_separation_J_per_m2": 0.44, "shortest_distance_across_A": 2.14, "interface_dipole_eV": -0.49, "alignment": "straddling (type I), with the lower conduction edge in ZrS₂ and the higher valence edge in ZrS₂"}, "standard_errors": {}, "definitions": {"valence_offset_eV": "The film's valence edge less the substrate's.", "conduction_offset_eV": "The film's conduction edge less the substrate's.", "work_of_separation_J_per_m2": "The energy to part the interface into two relaxed slabs, with the film still strained.", "shortest_distance_across_A": "The shortest distance between an atom of the substrate and one of the film.", "interface_dipole_eV": "How far joining raises the film's levels against the substrate's, from where a common vacuum level puts them."}, "search": ["the learned potential PET-MAD, with D3's dispersion, relaxed 48 placings of 3 pairs of endings, and has a work of separation of 0.48 J/m² for this one", "ZrS₂ ends, before relaxing and in one cell of its face, in S, Zr at 1.4 Å, S at 2.9 Å", "CaGe₂O₅ ends, before relaxing and in one cell of its face, in O, CaGeO at 1.5 Å, O at 1.8 Å, O₂ at 2.7 Å"], "other_endings": ["in the same DFT with CaGe₂O₅ ending in CaO, CaO at 1.5 Å, GeO₂ at 1.8 Å, O₂ at 2.9 Å, which ranks 0.39 J/m² behind: valence offset +0.58 eV, conduction offset +3.58 eV, dipole −1.08 eV and work of separation 0.35 J/m², with a bare ionisation energy of 5.18 eV for CaGe₂O₅ and O–S nearest across (its joined cell's furthest atom, of Ca, moved 0.76 Å; less sure, for a field in a slab)", "in the same DFT with CaGe₂O₅ ending in GeO₂, O₂ at 1.2 Å, Ge₂ at 1.5 Å, O₂ at 1.9 Å, which ranks 0.49 J/m² behind: valence offset −0.93 eV, conduction offset +2.07 eV, dipole +2.13 eV and work of separation 0.26 J/m², with a bare ionisation energy of 9.90 eV for CaGe₂O₅ and Ge–S nearest across (its joined cell's furthest atom, of Ge, moved 1.13 Å)"], "bonding": "shortest distance across 2.14 Å (O–Zr, the film's atom first); contacts within 1.17 times their covalent radii and 0.7 Å of both atoms' shortest: O–Zr 1.4 per nm² at 2.14 Å, Ca–S 4.3 per nm² at 2.89–3.24 Å", "structure": {"cell_A": [[-7.356, 0.0, 0.0], [1.839, -9.555, 0.0], [0.0, 0.0, 56.0]], "symbols": "S Zr S S Zr S S Zr S S Zr S S Zr S S Zr S S Zr S S Zr S S Zr S S Zr S S Zr S S Zr S S Zr S S Zr S S Zr S S Zr S S Zr S S Zr S S Zr S S Zr S S Zr S S Zr S S Zr S S Zr S O Ca Ge O O O O Ge Ge O O O O Ge Ca O O Ca Ge O O O O Ge Ge O O O O Ge Ca O O Ca Ge O O O O Ge Ge O O O O Ge Ca O O Ca Ge O O O O Ge Ge O O O O Ge Ca O O Ca Ge O O O O Ge Ge O O O O Ge Ca O O Ca Ge O O O O Ge Ge O O O O Ge Ca O O Ca Ge O O O O Ge Ge O O O O Ge Ca O O Ca Ge O O O O Ge Ge O O O O Ge Ca O", "substrate_atoms": 72, "positions_from_the_learned_potential_A": [[-1.84, -5.32, 6.73], [-3.68, -6.38, 8.17], [-3.68, -4.25, 9.6], [-1.84, -5.31, 12.52], [-3.68, -6.37, 13.96], [-3.68, -4.25, 15.41], [-1.84, -5.31, 18.38], [-3.68, -6.37, 19.82], [-3.68, -4.25, 21.26], [-1.92, -5.02, 24.41], [-3.67, -6.36, 25.6], [-3.89, -4.4, 27.28], [-3.68, -2.13, 6.73], [-5.52, -3.2, 8.17], [-5.52, -1.07, 9.6], [-3.68, -2.12, 12.52], [-5.52, -3.19, 13.96], [-5.52, -1.06, 15.41], [-3.68, -2.12, 18.38], [-5.52, -3.19, 19.82], [-5.52, -1.06, 21.26], [-3.48, -2.24, 24.51], [-5.51, -3.15, 25.63], [-5.55, -1.0, 27.04], [-5.52, -5.32, 6.73], [-0.0, -6.38, 8.17], [-0.0, -4.25, 9.6], [-5.52, -5.31, 12.52], [-0.0, -6.37, 13.96], [-0.0, -4.25, 15.41], [-5.52, -5.31, 18.38], [-0.0, -6.37, 19.82], [-0.0, -4.25, 21.26], [-5.47, -5.22, 24.11], [-0.04, -6.37, 25.32], [0.26, -4.52, 27.11], [-0.0, -2.13, 6.73], [-1.84, -3.2, 8.17], [-1.84, -1.07, 9.6], [-0.0, -2.12, 12.52], [-1.84, -3.19, 13.96], [-1.84, -1.06, 15.41], [-0.0, -2.12, 18.38], [-1.84, -3.19, 19.82], [-1.84, -1.06, 21.26], [-0.21, -2.26, 24.53], [-1.78, -3.19, 26.55], [-1.89, -0.71, 27.21], [-0.0, -8.5, 6.73], [-3.68, -0.01, 8.17], [-1.84, -7.44, 9.6], [-0.0, -8.49, 12.52], [-3.68, -0.0, 13.96], [-1.84, -7.43, 15.41], [-0.0, -8.49, 18.38], [-3.68, -0.0, 19.82], [-1.84, -7.43, 21.26], [-0.03, -8.58, 24.07], [-1.9, -9.54, 25.56], [-1.8, -7.39, 26.93], [-3.68, -8.5, 6.73], [-0.0, -0.01, 8.17], [-5.52, -7.44, 9.6], [-3.68, -8.49, 12.52], [0.0, 0.0, 13.96], [-5.52, -7.43, 15.41], [-3.68, -8.49, 18.38], [0.0, 0.0, 19.82], [-5.52, -7.43, 21.26], [-3.72, -8.48, 24.13], [1.83, -9.54, 25.57], [-5.65, -7.4, 26.88], [-3.91, -7.52, 49.27], [-2.72, -9.06, 48.24], [-2.04, -1.84, 48.14], [-2.27, -0.06, 48.18], [-3.72, -2.28, 47.85], [-3.86, -6.91, 46.63], [-1.46, -7.56, 47.09], [-2.23, -6.17, 46.32], [0.16, -8.43, 46.84], [1.78, -9.27, 46.58], [-5.21, -0.36, 46.12], [-0.62, -9.52, 45.33], [-3.87, -2.6, 45.1], [-3.93, -0.87, 45.02], [-4.4, -8.13, 44.85], [-2.21, -6.77, 44.59], [-4.49, -0.17, 43.46], [-0.58, -8.37, 43.27], [-2.76, -6.01, 43.12], [1.74, -9.06, 43.06], [-4.32, -6.74, 42.86], [-1.62, -6.52, 41.91], [-3.87, -2.35, 41.88], [-4.62, -0.77, 41.55], [-5.08, -7.93, 41.55], [-3.53, -8.74, 41.22], [-1.18, -9.34, 41.2], [1.52, -9.13, 40.24], [-4.54, -6.81, 40.05], [-1.88, -0.3, 39.99], [-2.22, -7.5, 39.84], [-4.75, -1.36, 39.65], [-0.57, -9.13, 38.46], [-3.09, -2.99, 38.27], [-5.27, -0.63, 38.13], [-3.53, -8.45, 38.06], [-2.24, -6.14, 37.87], [-4.13, -1.14, 36.91], [-1.78, -1.75, 36.88], [-2.53, -0.16, 36.56], [-2.99, -7.33, 36.56], [-1.44, -8.14, 36.23], [0.9, -8.74, 36.21], [-3.75, -8.52, 35.25], [-2.46, -6.21, 35.05], [-5.31, -9.25, 34.99], [-4.73, -2.11, 34.84], [-2.71, -0.72, 34.65], [-3.1, -3.74, 33.49], [-3.71, -7.05, 33.3], [-3.27, -0.03, 33.1], [-1.46, -7.85, 33.04], [-4.69, -1.0, 32.79], [-1.97, -0.52, 32.01], [-2.5, -5.97, 31.58], [1.5, -9.05, 31.82], [-5.54, -2.03, 31.28], [-3.95, -2.94, 30.98], [-4.16, -8.42, 31.65], [-1.55, -8.23, 30.37], [-4.9, -0.84, 30.0], [-3.24, -8.61, 30.14], [-2.65, -1.36, 29.91], [-4.09, -7.67, 29.04], [-1.15, -2.74, 49.27], [0.04, -4.28, 48.24], [-4.8, -6.62, 48.14], [-5.03, -4.84, 48.18], [0.88, -7.06, 47.85], [-1.11, -2.14, 46.63], [-6.05, -2.78, 47.09], [-6.83, -1.39, 46.32], [-4.44, -3.66, 46.84], [-2.82, -4.5, 46.58], [-0.61, -5.14, 46.12], [-5.22, -4.74, 45.33], [0.73, -7.38, 45.1], [0.67, -5.64, 45.02], [-1.65, -3.36, 44.85], [-6.81, -1.99, 44.59], [0.11, -4.95, 43.46], [-5.18, -3.59, 43.27], [-0.0, -1.23, 43.12], [-2.86, -4.28, 43.06], [-1.56, -1.96, 42.86], [-6.21, -1.75, 41.91], [0.73, -7.13, 41.88], [-0.02, -5.54, 41.55], [-2.32, -3.16, 41.55], [-0.77, -3.96, 41.22], [-5.78, -4.56, 41.2], [-3.08, -4.35, 40.24], [-1.78, -2.03, 40.05], [-4.64, -5.08, 39.99], [-6.81, -2.72, 39.84], [-0.15, -6.14, 39.65], [-5.16, -4.35, 38.46], [-5.85, -7.77, 38.27], [-0.68, -5.41, 38.13], [-0.77, -3.68, 38.06], [-6.83, -1.36, 37.87], [0.47, -5.92, 36.91], [-4.54, -6.52, 36.88], [-5.29, -4.94, 36.56], [-0.23, -2.55, 36.56], [-6.04, -3.36, 36.23], [-3.69, -3.96, 36.21], [-0.99, -3.75, 35.25], [-7.05, -1.43, 35.05], [-2.55, -4.47, 34.99], [-0.13, -6.89, 34.84], [-5.44, -5.48, 34.6], [1.44, -8.48, 33.55], [-0.95, -2.35, 33.24], [-6.01, -4.83, 33.04], [-6.09, -3.09, 32.94], [-0.15, -5.67, 32.78], [-4.77, -5.33, 31.9], [0.21, -1.18, 31.52], [-3.15, -4.32, 31.75], [-0.87, -6.82, 31.35], [0.79, -7.62, 31.06], [-1.55, -3.47, 31.34], [-6.3, -3.33, 30.15], [-0.38, -5.67, 29.95], [-0.57, -3.91, 29.91], [-5.44, -6.05, 29.61], [-1.57, -3.11, 28.7]], "relaxed_positions_A": [[-1.84, -5.32, 6.73], [-3.68, -6.38, 8.17], [-3.68, -4.25, 9.6], [-1.84, -5.31, 12.52], [-3.68, -6.37, 13.96], [-3.68, -4.25, 15.41], [-1.84, -5.31, 18.38], [-3.68, -6.37, 19.82], [-3.68, -4.25, 21.26], [-1.91, -5.05, 24.4], [-3.67, -6.36, 25.59], [-3.89, -4.42, 27.3], [-3.68, -2.13, 6.73], [-5.52, -3.2, 8.17], [-5.52, -1.07, 9.6], [-3.68, -2.12, 12.52], [-5.52, -3.19, 13.96], [-5.52, -1.06, 15.41], [-3.68, -2.12, 18.38], [-5.52, -3.19, 19.82], [-5.52, -1.06, 21.26], [-3.48, -2.24, 24.53], [-5.51, -3.15, 25.63], [-5.56, -1.0, 27.05], [-5.52, -5.32, 6.73], [-0.0, -6.38, 8.17], [-0.0, -4.25, 9.6], [-5.52, -5.31, 12.52], [0.0, -6.37, 13.96], [0.0, -4.25, 15.41], [-5.52, -5.31, 18.38], [0.0, -6.37, 19.82], [0.0, -4.25, 21.26], [-5.48, -5.23, 24.11], [-0.05, -6.38, 25.34], [0.27, -4.54, 27.12], [-0.0, -2.13, 6.73], [-1.84, -3.2, 8.17], [-1.84, -1.07, 9.6], [0.0, -2.12, 12.52], [-1.84, -3.19, 13.96], [-1.84, -1.06, 15.41], [0.0, -2.12, 18.38], [-1.84, -3.19, 19.82], [-1.84, -1.06, 21.26], [-0.21, -2.27, 24.53], [-1.78, -3.19, 26.59], [-1.88, -0.7, 27.23], [-0.0, -8.5, 6.73], [-3.68, -0.01, 8.17], [-1.84, -7.44, 9.6], [0.0, -8.49, 12.52], [-3.68, 0.0, 13.96], [-1.84, -7.43, 15.41], [0.0, -8.49, 18.38], [-3.68, 0.0, 19.82], [-1.84, -7.43, 21.26], [-0.04, -8.58, 24.07], [-1.91, -9.54, 25.59], [-1.82, -7.39, 26.95], [-3.68, -8.5, 6.73], [-0.0, -0.01, 8.17], [-5.52, -7.44, 9.6], [-3.68, -8.49, 12.52], [0.0, 0.0, 13.96], [-5.52, -7.43, 15.41], [-3.68, -8.49, 18.38], [0.0, 0.0, 19.82], [-5.52, -7.43, 21.26], [-3.71, -8.49, 24.13], [1.83, -9.54, 25.56], [-5.63, -7.41, 26.89], [-3.91, -7.51, 49.29], [-2.72, -9.05, 48.26], [-2.04, -1.84, 48.16], [-2.27, -0.05, 48.19], [-3.72, -2.28, 47.87], [-3.86, -6.91, 46.64], [-1.46, -7.55, 47.1], [-2.23, -6.16, 46.33], [0.16, -8.43, 46.85], [1.78, -9.27, 46.59], [-5.21, -0.36, 46.14], [-0.62, -9.52, 45.35], [-3.87, -2.6, 45.12], [-3.93, -0.86, 45.04], [-4.41, -8.13, 44.87], [-2.21, -6.76, 44.61], [-4.49, -0.17, 43.48], [-0.58, -8.37, 43.29], [-2.76, -6.01, 43.14], [1.74, -9.05, 43.08], [-4.32, -6.74, 42.88], [-1.62, -6.52, 41.92], [-3.87, -2.34, 41.89], [-4.62, -0.76, 41.57], [-5.08, -7.93, 41.57], [-3.53, -8.73, 41.24], [-1.18, -9.34, 41.22], [1.52, -9.12, 40.26], [-4.54, -6.8, 40.06], [-1.88, -0.29, 40.0], [-2.22, -7.49, 39.85], [-4.75, -1.35, 39.66], [-0.57, -9.12, 38.48], [-3.1, -2.98, 38.29], [-5.28, -0.63, 38.14], [-3.53, -8.45, 38.08], [-2.24, -6.13, 37.88], [-4.13, -1.14, 36.93], [-1.79, -1.74, 36.9], [-2.53, -0.16, 36.58], [-2.99, -7.32, 36.58], [-1.44, -8.13, 36.25], [0.9, -8.73, 36.22], [-3.75, -8.52, 35.27], [-2.46, -6.2, 35.07], [-5.31, -9.25, 35.01], [-4.73, -2.11, 34.86], [-2.71, -0.72, 34.67], [-3.09, -3.74, 33.51], [-3.71, -7.05, 33.31], [-3.27, -0.03, 33.12], [-1.46, -7.84, 33.07], [-4.68, -1.0, 32.81], [-1.97, -0.52, 32.03], [-2.5, -5.97, 31.6], [1.5, -9.05, 31.83], [-5.53, -2.03, 31.3], [-3.95, -2.94, 31.0], [-4.15, -8.42, 31.68], [-1.55, -8.23, 30.4], [-4.89, -0.84, 30.03], [-3.24, -8.62, 30.16], [-2.64, -1.36, 29.94], [-4.09, -7.67, 29.06], [-1.15, -2.74, 49.29], [0.04, -4.28, 48.26], [-4.8, -6.61, 48.16], [-5.03, -4.83, 48.19], [0.88, -7.05, 47.87], [-1.11, -2.13, 46.64], [-6.05, -2.77, 47.1], [-6.83, -1.38, 46.33], [-4.44, -3.65, 46.85], [-2.82, -4.49, 46.59], [-0.61, -5.13, 46.14], [-5.22, -4.74, 45.35], [0.72, -7.37, 45.12], [0.67, -5.64, 45.04], [-1.65, -3.35, 44.87], [-6.81, -1.98, 44.61], [0.11, -4.95, 43.48], [-5.18, -3.59, 43.29], [-0.01, -1.23, 43.14], [-2.86, -4.27, 43.08], [-1.56, -1.96, 42.88], [-6.22, -1.74, 41.92], [0.73, -7.12, 41.89], [-0.02, -5.54, 41.57], [-2.32, -3.15, 41.57], [-0.77, -3.96, 41.24], [-5.78, -4.56, 41.22], [-3.08, -4.34, 40.26], [-1.78, -2.03, 40.06], [-4.64, -5.07, 40.0], [-6.81, -2.71, 39.85], [-0.15, -6.13, 39.66], [-5.16, -4.34, 38.48], [-5.85, -7.76, 38.29], [-0.68, -5.4, 38.14], [-0.77, -3.67, 38.08], [-6.83, -1.35, 37.88], [0.47, -5.91, 36.93], [-4.54, -6.52, 36.9], [-5.29, -4.93, 36.58], [-0.24, -2.55, 36.58], [-6.04, -3.35, 36.25], [-3.7, -3.95, 36.22], [-0.99, -3.74, 35.27], [-7.05, -1.42, 35.07], [-2.55, -4.47, 35.01], [-0.13, -6.89, 34.86], [-5.44, -5.48, 34.62], [1.44, -8.47, 33.57], [-0.95, -2.34, 33.25], [-6.0, -4.82, 33.05], [-6.09, -3.09, 32.96], [-0.14, -5.68, 32.8], [-4.77, -5.33, 31.92], [0.21, -1.18, 31.53], [-3.14, -4.31, 31.76], [-0.87, -6.82, 31.36], [0.8, -7.62, 31.08], [-1.55, -3.47, 31.35], [-6.3, -3.33, 30.17], [-0.38, -5.66, 29.97], [-0.57, -3.91, 29.93], [-5.45, -6.07, 29.61], [-1.56, -3.1, 28.71]], "largest_force_eV_per_A": 0.056}, "notes_on_the_results": {"warnings": ["In the slab of CaGe₂O₅, the elements' potentials have shifted from the bulk's by amounts that differ by 0.25 eV, and their mean places its edges."]}, "run_times": ["structure search with the learned potential PET-MAD and D3 (200 atoms): 773 s on 16 vCPUs (AMD EPYC).", "r²SCAN+rVV10 potentials and edges of a bulk crystal in our DFT code, 2 runs (3 to 16 atoms): 7 to 11 s each on 16 vCPUs (AMD EPYC, Intel Xeon).", "HSE06 band edges of a bulk crystal in our DFT code, 2 runs (3 to 16 atoms): 8 to 16 s each on 16 vCPUs (AMD EPYC).", "r²SCAN+rVV10 relaxation of a slab in our DFT code, 7 runs (72 to 200 atoms): 67 to 757 s each on 16 vCPUs (AMD EPYC, Intel Xeon).", "r²SCAN+rVV10 single point of a slab in our DFT code, 7 runs (72 to 200 atoms): 31 to 535 s each on 16 vCPUs (AMD EPYC, Intel Xeon)."]}